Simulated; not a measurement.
{"series": "Core-level shifts of the host's atoms around native defects in zinc-blende InP", "what_changes": "the defect, its site and its charge", "about": "These values are gathered from the members' own records, and the series may have further members that aren't given here. A pair of members is compared in the methods that have both. The methods disagree on it if two put it in opposite orders, each by more than any stated margin, and it's otherwise too close to tell if one is within that margin. Signs are counted likewise. A percentage is null where the mean size is within the margin. Agreement between methods doesn't show that they're right.", "quantities": [{"quantity": "the In 3d shift of the defect's own In, or else of the one whose bonds it changes most, or if our count of bonds finds none, of the one within 5.5 Å that has the largest initial-state shift, against its own site in the perfect crystal (or, if it's on none, the mean of the sites), in eV", "methods_and_checks": ["Each is a ΔSCF shift in VASP, with a whole core hole, on r²SCAN's structure in a cell of 216 sites, and is positive for a higher binding energy. A small v is a vacancy. This method missed its lab check: r²SCAN's shifts of hosts' atoms were a mean 56% off those measured for the same bonds at surfaces, at interfaces and in films, mostly too large at charged defects and too small at neutral ones, and its shifts of guests were 89% off. That of Si–H in silicon had the wrong sign, and no metal's line was checked. With one k-point, atoms that should be alike beside a deep defect in silicon can differ in their places and shifts, and the most shifted of them is the one given. This host's narrow gap probably gives it the same error."], "members": [{"member": "In_P(+4)", "note": "The In is part of the defect itself, on no site of In's own or sharing one, and has 3 P at 2.87 to 2.88 Å and 6 In at 3.07 to 3.57 Å.", "r²SCAN": 1.64, "HSE06": 1.77}, {"member": "In_P(-2)", "note": "The In is part of the defect itself, on no site of In's own or sharing one, and has 4 In at 2.61 to 2.62 Å.", "r²SCAN": -2.12, "HSE06": -2.2, "PBEsol": -1.86}, {"member": "In_i(+1)", "note": "The In is part of the defect itself, on no site of In's own or sharing one, and has 4 P at 2.69 to 2.70 Å and 6 In at 3.09 to 3.10 Å. Another In shifts the other way, by +0.39 eV in r²SCAN.", "r²SCAN": -0.07, "HSE06": -0.05, "PBEsol": -0.06}, {"member": "In_i(+3)", "note": "The In is part of the defect itself, on no site of In's own or sharing one, and has 4 P at 2.58 Å and 6 In at 3.17 Å. With the hole the lowest empty level lies only 0.04 eV in r²SCAN above the highest filled one, at this k-point. So some charge may have fallen towards that hole, or another final state may lie close by, and this shift is less sure.", "r²SCAN": 1.53, "HSE06": 1.62}, {"member": "P_In(+2)", "note": "The In is on or near a site of its own, 4.1 Å from the nearest part of the defect, and has 4 P at 2.54 to 2.68 Å. It was chosen for its initial-state shift.", "r²SCAN": 0.57, "HSE06": 0.59, "PBEsol": 0.53}, {"member": "P_In(0)", "note": "The In is on or near a site of its own, 4.1 Å from the nearest part of the defect, and has 4 P at 2.52 to 2.58 Å. It was chosen for its initial-state shift.", "r²SCAN": -0.26, "HSE06": -0.26, "PBEsol": -0.23}, {"member": "P_In–P_In(+2)", "note": "The In is on or near a site of its own, 4.1 Å from the nearest part of the defect, and has 4 P at 2.53 to 2.65 Å. It was chosen for its initial-state shift.", "r²SCAN": 0.71, "HSE06": 0.74, "PBEsol": 0.65}, {"member": "P_In–P_In(-2)", "note": "The In is on or near a site of its own, 4.1 Å from the nearest part of the defect, and has 4 P at 2.51 to 2.60 Å. It was chosen for its initial-state shift.", "r²SCAN": -0.62, "HSE06": -0.63, "PBEsol": -0.58}, {"member": "P_In–P_In(0)", "note": "The In is on or near a site of its own, 3.9 Å from the nearest part of the defect, and has 4 P at 2.54 to 2.64 Å. It was chosen for its initial-state shift.", "r²SCAN": 0.2, "HSE06": 0.23, "PBEsol": 0.15}, {"member": "P_In–v_In(-1)", "note": "The In is on or near a site of its own, 4.0 Å from the nearest part of the defect, and has 4 P at 2.52 to 2.60 Å. It was chosen for its initial-state shift.", "r²SCAN": -0.55, "HSE06": -0.56, "PBEsol": -0.5}, {"member": "P_i(+1)", "note": "The In is part of the defect itself, on no site of In's own or sharing one, and has 3 P at 2.45 to 2.48 Å.", "r²SCAN": 0.59, "HSE06": 0.63, "PBEsol": 0.51}, {"member": "P_i(+3)", "note": "The In is on or near a site of its own, 5.2 Å from the nearest part of the defect, and has 4 P at 2.54 to 2.83 Å. It was chosen for its initial-state shift. With the hole the far atoms feel only part of the charge that they do of a hole in the perfect crystal (58% in r²SCAN, 69% in HSE06 and 73% in PBEsol). So some charge may have fallen towards that hole, or another final state may lie close by, and this shift is less sure.", "r²SCAN": 0.73, "HSE06": 0.78, "PBEsol": 0.69}, {"member": "P_i(-1)", "note": "The In is on or near a site of its own, 2.5 Å from the nearest part of the defect, and has 4 P at 2.46 to 2.59 Å. It was chosen for its initial-state shift.", "r²SCAN": -0.6, "HSE06": -0.6, "PBEsol": -0.56}, {"member": "v_In(-3)", "note": "The In is on or near a site of its own, 4.0 Å from the nearest part of the defect, and has 4 P at 2.52 to 2.60 Å. It was chosen for its initial-state shift.", "r²SCAN": -0.86, "HSE06": -0.88, "PBEsol": -0.81}, {"member": "v_In–v_P(-2)", "note": "The In is on or near a site of its own, 2.1 Å from the nearest part of the defect, and has 3 P at 2.61 to 2.67 Å and 1 In at 3.15 Å.", "r²SCAN": -0.45, "HSE06": -0.42, "PBEsol": -0.45}, {"member": "v_In–v_P(0)", "note": "The In is on or near a site of its own, 3.1 Å from the nearest part of the defect, and has 3 P at 2.49 to 2.52 Å. With the hole the lowest empty level lies only 0.19 eV in PBEsol above the highest filled one, at this k-point. So some charge may have fallen towards that hole, or another final state may lie close by, and this shift is less sure.", "r²SCAN": 0.69, "HSE06": 0.77, "PBEsol": 0.62}, {"member": "v_P(+1)", "note": "The In is on or near a site of its own, 2.1 Å from the nearest part of the defect, and has 3 P at 2.60 to 2.65 Å and 1 In at 3.27 Å.", "r²SCAN": 0.16, "HSE06": 0.21, "PBEsol": 0.13}, {"member": "v_P(+3)", "note": "The In is on or near a site of its own, 3.1 Å from the nearest part of the defect, and has 3 P at 2.49 Å.", "r²SCAN": 1.26, "HSE06": 1.34, "PBEsol": 1.17}, {"member": "v_P(-1)", "note": "The In is on or near a site of its own, 2.2 Å from the nearest part of the defect, and has 3 P at 2.59 to 2.74 Å and 1 In at 3.04 Å.", "r²SCAN": -0.46, "HSE06": -0.44, "PBEsol": -0.46}], "agreement": {"margin": 0.1, "all methods": {"on_each_member's_sign": {"agree": 18, "disagree": 0, "too_close_to_tell": 1}, "on_each_pair's_order": {"agree": 157, "disagree": 0, "too_close_to_tell": 14}}, "HSE06 against r²SCAN": {"on_each_member's_sign": {"agree": 18, "disagree": 0, "too_close_to_tell": 1}, "on_each_pair's_order": {"agree": 159, "disagree": 0, "too_close_to_tell": 12}, "mean_difference": 0.0289, "mean_absolute_difference_as_percent_of_the_mean_size": 5.6, "mean_absolute_difference_in_changes_between_members_as_percent_of_their_mean_size": 5.0}, "PBEsol against r²SCAN": {"on_each_member's_sign": {"agree": 16, "disagree": 0, "too_close_to_tell": 1}, "on_each_pair's_order": {"agree": 122, "disagree": 0, "too_close_to_tell": 14}, "mean_difference": 0.00118, "mean_absolute_difference_as_percent_of_the_mean_size": 8.6, "mean_absolute_difference_in_changes_between_members_as_percent_of_their_mean_size": 9.1}}}, {"quantity": "the P 2p shift of any P that is bonded to H, or else of the defect's own P, or else of the one whose bonds it changes most, or if our count of bonds finds none, of the one within 5.5 Å that has the largest initial-state shift, against its own site in the perfect crystal (or, if it's on none, the mean of the sites), in eV", "methods_and_checks": ["Each is a ΔSCF shift in VASP, with a whole core hole, on r²SCAN's structure in a cell of 216 sites, and is positive for a higher binding energy. A small v is a vacancy. This method missed its lab check: r²SCAN's shifts of hosts' atoms were a mean 56% off those measured for the same bonds at surfaces, at interfaces and in films, mostly too large at charged defects and too small at neutral ones, and its shifts of guests were 89% off. That of Si–H in silicon had the wrong sign, and no metal's line was checked. In our tests on a few gas molecules, the frozen core of this PAW file for P made P 2p shifts about 8% larger than all-electron ΔSCF's in PySCF. With one k-point, atoms that should be alike beside a deep defect in silicon can differ in their places and shifts, and the most shifted of them is the one given. This host's narrow gap probably gives it the same error."], "members": [{"member": "In_P(+4)", "note": "The P is on or near a site of its own, 2.9 Å from the nearest part of the defect, and has 5 In at 2.56 to 2.88 Å. It was chosen for its initial-state shift.", "r²SCAN": 1.16, "HSE06": 1.2, "PBEsol": 1.07}, {"member": "In_P(-2)", "note": "The P is on or near a site of its own, 4.3 Å from the nearest part of the defect, and has 4 In at 2.52 to 2.59 Å. It was chosen for its initial-state shift.", "r²SCAN": -0.57, "HSE06": -0.59, "PBEsol": -0.54}, {"member": "In_i(+1)", "note": "The P is on or near a site of its own, 2.7 Å from the nearest part of the defect, and has 5 In at 2.57 to 2.70 Å. It was chosen for its initial-state shift.", "r²SCAN": 0.27, "HSE06": 0.28, "PBEsol": 0.27}, {"member": "In_i(+3)", "note": "The P is on or near a site of its own, 2.6 Å from the nearest part of the defect, and has 5 In at 2.58 to 2.71 Å. It was chosen for its initial-state shift.", "r²SCAN": 1.01, "HSE06": 1.05, "PBEsol": 0.94}, {"member": "P_In(+2)", "note": "The P is part of the defect itself, on no site of P's own or sharing one, and has 4 P at 2.25 Å. With the hole the lowest empty level lies only 0.16 eV in PBEsol above the highest filled one, at this k-point. So some charge may have fallen towards that hole, or another final state may lie close by, and this shift is less sure.", "r²SCAN": 3.77, "HSE06": 3.83, "PBEsol": 3.38}, {"member": "P_In(0)", "note": "The P is part of the defect itself, on no site of P's own or sharing one, and has 3 P at 2.24 Å.", "r²SCAN": 1.7, "HSE06": 1.7, "PBEsol": 1.52}, {"member": "P_In–P_In(+2)", "note": "The P is part of the defect itself, on no site of P's own or sharing one, and has 4 P at 2.22 to 2.67 Å.", "r²SCAN": 2.37, "HSE06": 2.35, "PBEsol": 2.14}, {"member": "P_In–P_In(-2)", "note": "The P is part of the defect itself, on no site of P's own or sharing one, and has 3 P at 2.16 to 2.23 Å. Another P shifts the other way, by -0.98 eV in r²SCAN.", "r²SCAN": 0.93, "HSE06": 0.89, "PBEsol": 0.77}, {"member": "P_In–P_In(0)", "note": "The P is part of the defect itself, on no site of P's own or sharing one, and has 4 P at 2.25 to 2.82 Å.", "r²SCAN": 1.83, "HSE06": 1.82, "PBEsol": 1.63}, {"member": "P_In–v_In(-1)", "note": "The P is part of the defect itself, on no site of P's own or sharing one, and has 4 P at 2.18 to 2.26 Å.", "r²SCAN": 2.91, "HSE06": 2.94, "PBEsol": 2.57}, {"member": "P_i(+1)", "note": "The P is part of the defect itself, on no site of P's own or sharing one, and has 2 P at 2.22 Å and 1 In at 2.46 Å.", "r²SCAN": 0.91, "HSE06": 0.9, "PBEsol": 0.8}, {"member": "P_i(+3)", "note": "The P is part of the defect itself, on no site of P's own or sharing one, and has 4 P at 2.36 to 2.38 Å. With the hole the far atoms feel only part of the charge that they do of a hole in the perfect crystal (57% in r²SCAN and 70% in HSE06). So some charge may have fallen towards that hole, or another final state may lie close by, and this shift is less sure.", "r²SCAN": 3.09, "HSE06": 3.29}, {"member": "P_i(-1)", "note": "The P is part of the defect itself, on no site of P's own or sharing one, and has 1 P at 2.18 Å and 2 In at 2.46 to 2.50 Å.", "r²SCAN": -1.06, "HSE06": -1.13, "PBEsol": -0.98}, {"member": "v_In(-3)", "note": "The P is on or near a site of its own, 2.2 Å from the nearest part of the defect, and has 3 In at 2.53 Å.", "r²SCAN": -1.23, "HSE06": -1.26, "PBEsol": -1.12}, {"member": "v_In–v_P(-2)", "note": "The P is on or near a site of its own, 2.2 Å from the nearest part of the defect, and has 3 In at 2.52 to 2.53 Å.", "r²SCAN": -1.08, "HSE06": -1.11, "PBEsol": -0.99}, {"member": "v_In–v_P(0)", "note": "The P is on or near a site of its own, 2.2 Å from the nearest part of the defect, and has 3 In at 2.52 to 2.54 Å. Another P shifts the other way, by +0.32 eV in r²SCAN.", "r²SCAN": -0.63, "HSE06": -0.65, "PBEsol": -0.56}, {"member": "v_P(+1)", "note": "The P is on or near a site of its own, 4.2 Å from the nearest part of the defect, and has 4 In at 2.52 to 2.59 Å. It was chosen for its initial-state shift.", "r²SCAN": 0.36, "HSE06": 0.38, "PBEsol": 0.33}, {"member": "v_P(+3)", "note": "The P is on or near a site of its own, 4.2 Å from the nearest part of the defect, and has 4 In at 2.49 to 2.61 Å. It was chosen for its initial-state shift.", "r²SCAN": 0.81, "HSE06": 0.84, "PBEsol": 0.76}, {"member": "v_P(-1)", "note": "The P is on or near a site of its own, 4.2 Å from the nearest part of the defect, and has 4 In at 2.55 to 2.59 Å. It was chosen for its initial-state shift.", "r²SCAN": -0.41, "HSE06": -0.41, "PBEsol": -0.39}], "agreement": {"margin": 0.1, "all methods": {"on_each_member's_sign": {"agree": 19, "disagree": 0}, "on_each_pair's_order": {"agree": 163, "disagree": 0, "too_close_to_tell": 8}}, "HSE06 against r²SCAN": {"on_each_member's_sign": {"agree": 19, "disagree": 0}, "on_each_pair's_order": {"agree": 163, "disagree": 0, "too_close_to_tell": 8}, "mean_difference": 0.00947, "mean_absolute_difference_as_percent_of_the_mean_size": 2.6, "mean_absolute_difference_in_changes_between_members_as_percent_of_their_mean_size": 3.2}, "PBEsol against r²SCAN": {"on_each_member's_sign": {"agree": 18, "disagree": 0}, "on_each_pair's_order": {"agree": 145, "disagree": 0, "too_close_to_tell": 8}, "mean_difference": -0.0806, "mean_absolute_difference_as_percent_of_the_mean_size": 9.8, "mean_absolute_difference_in_changes_between_members_as_percent_of_their_mean_size": 10.2}}}]}